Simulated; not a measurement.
{"property": "wetting of a surface by a metal: the energies of its first pseudomorphic layers", "metal": "Pb", "substrate": "bare TaC(100)", "series": ["Whole layers on bare TaC(100), by the metal", "Whole layers of Pb, by the substrate"], "slab": "The slab was cut from the bulk crystal, with 8 atomic layers. The lowest 2 are held at the bulk's places. Its cell has 16 atoms. ", "method": "Plane-wave PAW DFT, with a dipole correction, a 15×15 k-mesh and 0.15 eV of Gaussian smearing, from which the energies are extrapolated to none. r²SCAN+rVV10 (cutoff 450 eV) chose the structures. PBEsol (420 eV), rev-vdW-DF2 (420 eV) and RPBE (420 eV) relaxed those again wherever they give a value, with no wider search. All are on r²SCAN+rVV10's lattice. In the DFT code each final energy had a search for lower electronic states with collinear spins, which doesn't try every magnetic order. There is no spin–orbit, zero-point or thermal term, and no vibrations were calculated. The free atom is in each method's lowest state, which needn't be the real atom's.", "search": "Each layer has one atom in the face's smallest cell. It was relaxed from several symmetric places on each of the lowest stacks so far. Each method then relaxed the best again from a shifted start with no symmetry, while the other places may be saddles. The face's smallest cell allows nothing with a longer period, such as a slightly denser or looser layer, a dislocation, a ripple, or an alloy or antiferromagnetic order within a layer, any of which could lie lower. The clean face is unreconstructed too, which favours wetting where the real one reconstructs.", "definitions": "A layer's energy is the best stack's with it less the best without it, for each atom, over the unstrained bulk metal. If the first is negative, a whole layer is lower than large islands on this bare surface, so the metal wets it in equilibrium. If it's positive, this pseudomorphic layer alone doesn't wet.", "known_errors": "This method missed our own mark against measurements. In r²SCAN+rVV10 the first layer's sign gave the observed growth in 29 of 35 pairs, and wrongly said 'wets' in 1 and 'does not wet' in 5, while guessing that metals alone are wetted gets 29. Most of the latter misses are cobalt's. Real growth needn't be in equilibrium, and no nitride or carbide was among those pairs. On twelve of their own faces, metals' layers, which should be zero, were within 0.04 eV of it (about 1% of their cohesive energies). The smallest cell can hold a layer that isn't stable. ", "doubts": ["Some of these results are doubtful; see the notes after them."], "layers'_energies_over_the_bulk_metal_eV": {"layer 1": {"r²SCAN+rVV10": -0.03, "PBEsol": 0.02, "rev-vdW-DF2": 0.01, "RPBE": 0.16}, "layer 2": {"r²SCAN+rVV10": 0.09, "PBEsol": 0.14, "rev-vdW-DF2": 0.16, "RPBE": 0.19}, "layer 3": {"r²SCAN+rVV10": 0.11, "PBEsol": 0.08, "rev-vdW-DF2": 0.11, "RPBE": 0.17}}, "agreement_on_the_sign": {"layer 1": "too close to tell, as a value is within 0.04 eV of zero", "layer 2": "all 4 methods agree", "layer 3": "all 4 methods agree"}, "first_layer's_change_of_the_surface_energy_J_per_m2": {"r²SCAN+rVV10": -0.05, "PBEsol": 0.03, "rev-vdW-DF2": 0.01, "RPBE": 0.26}, "first_layer's_binding_against_free_atoms_eV": {"r²SCAN+rVV10": 3.13, "PBEsol": 3.33, "rev-vdW-DF2": 3.14, "RPBE": 2.34}, "free_atom's_unpaired_electrons": {"r²SCAN+rVV10": 2.0, "PBEsol": 2.0, "rev-vdW-DF2": 2.0, "RPBE": 2.0}, "bulk_metal_cohesive_energy_eV": {"r²SCAN+rVV10": 3.1, "PBEsol": 3.35, "rev-vdW-DF2": 3.15, "RPBE": 2.5}, "in_r²SCAN+rVV10": {"surface_cell_ang": [[2.62, -1.747], [1.747, 2.62]], "bulk_metal": "fcc, with a = 4.953 Å", "principal_strains_of_the_layers_percent": {"against its own fcc (100)": [-10.1, -10.1]}, "clean_slab": {"work_function_eV": 3.68}, "with 1 layer": {"neighbours_beneath_from_the_first_layer_up": ["2 C at 3.15 Å and 2 Ta at 3.27 Å"], "top_layer's_other_places_over_this_one_eV": {"1 C at 2.52 Å, and straight above C at a depth of 2.52 Å": 0.02, "1 Ta at 3.16 Å, and straight above Ta at a depth of 3.16 Å": 0.1}, "bader_charges_from_the_first_layer_up_e": [0.04], "Hirshfeld_moments_from_the_first_layer_up_muB": [0.0], "work_function_eV": 3.94, "atoms_ang": ["Ta 0.000 0.000 2.000", "C 2.184 0.437 2.000", "C 0.000 0.000 4.227", "Ta 2.184 0.437 4.227", "Ta 0.000 0.000 6.460", "C 2.184 0.437 6.453", "C 0.000 0.000 8.660", "Ta 2.183 0.437 8.706", "Ta 0.000 0.000 10.882", "C 2.183 0.437 10.927", "C -0.001 0.000 13.130", "Ta 2.183 0.437 13.140", "Ta -0.001 0.001 15.357", "C 2.183 0.437 15.370", "Ta 2.182 0.437 17.505", "C -0.001 0.001 17.641", "Pb 1.308 -0.872 20.372"]}, "with 2 layers": {"neighbours_beneath_from_the_first_layer_up": ["1 Ta at 3.15 Å, and straight above Ta at a depth of 3.15 Å", "2 Pb at 3.24 Å"], "bader_charges_from_the_first_layer_up_e": [-0.08, 0.04], "Hirshfeld_moments_from_the_first_layer_up_muB": [0.0, 0.0], "work_function_eV": 3.7, "atoms_ang": ["Ta 0.000 0.000 2.000", "C 2.184 0.437 2.000", "C 0.000 0.000 4.227", "Ta 2.184 0.437 4.227", "Ta 0.000 0.000 6.465", "C 2.184 0.437 6.452", "C 0.000 0.000 8.663", "Ta 2.183 0.437 8.704", "Ta 0.000 0.000 10.882", "C 2.183 0.437 10.929", "C 0.000 0.000 13.125", "Ta 2.183 0.437 13.148", "Ta 0.000 0.000 15.352", "C 2.183 0.437 15.382", "Ta 2.183 0.437 17.507", "C -0.001 0.000 17.625", "Pb 2.182 0.438 20.653", "Pb 3.057 1.747 23.484"]}, "with 3 layers": {"neighbours_beneath_from_the_first_layer_up": ["1 Ta at 3.19 Å, 1 C at 3.21 Å, 1 C at 3.49 Å and 1 Ta at 3.70 Å", "1 Pb at 3.43 Å, 1 Pb at 3.72 Å and 1 Pb at 3.84 Å", "1 Pb at 3.30 Å, 1 Pb at 3.48 Å and 1 Pb at 3.83 Å"], "bader_charges_from_the_first_layer_up_e": [-0.01, 0.02, 0.0], "Hirshfeld_moments_from_the_first_layer_up_muB": [0.0, 0.0, 0.0], "work_function_eV": 3.94, "atoms_ang": ["Ta 0.000 0.000 2.000", "C 2.184 0.437 2.000", "C 0.000 0.000 4.227", "Ta 2.184 0.437 4.227", "Ta 0.000 0.000 6.462", "C 2.183 0.437 6.453", "C 0.000 0.000 8.662", "Ta 2.183 0.437 8.706", "Ta -0.001 0.000 10.883", "C 2.184 0.436 10.928", "C 0.000 -0.001 13.128", "Ta 2.184 0.436 13.141", "Ta 0.004 -0.002 15.355", "C 2.185 0.436 15.378", "Ta 2.190 0.433 17.510", "C -0.003 0.000 17.624", "Pb 1.168 0.751 20.520", "Pb 2.776 1.177 23.514", "Pb 5.569 1.442 26.349"]}}, "notes_on_the_results": {"doubts": ["The program questioned the state or energy of the stack of 3 in RPBE (density_in_vacuum), the free atom in PBEsol (fractionally_occupied_shell) and the free atom in rev-vdW-DF2 (fractionally_occupied_shell).", "With the stack of 2, a layer moved from r²SCAN+rVV10's structure by 1.6 Å in PBEsol, 1.2 Å in rev-vdW-DF2 and 1.2 Å in RPBE, so that energy is of another structure, which also affects any that is counted from it.", "With the stack of 3, a layer moved from r²SCAN+rVV10's structure by 0.6 Å in PBEsol and 0.6 Å in rev-vdW-DF2, so that energy is of another structure, which also affects any that is counted from it."]}, "run_times": ["r²SCAN+rVV10 relaxation of a clean slab (16 atoms): 367 s on 16 vCPUs (Intel Xeon).", "r²SCAN+rVV10 relaxation of whole layers, with the search for lower states, in the DFT code, 15 runs (17 to 19 atoms): 133 to 1,097 s each on 16 vCPUs (AMD EPYC, Intel Xeon).", "r²SCAN+rVV10 relaxation of whole layers from a shifted start, with no symmetry, in the DFT code, 7 runs (17 to 19 atoms): 148 to 587 s each on 16 vCPUs (AMD EPYC, Intel Xeon).", "PBEsol relaxation of a clean slab (16 atoms): 26 s on 16 vCPUs (Intel Xeon).", "PBEsol relaxation of whole layers, with the search for lower states, in the DFT code, 3 runs (17 to 19 atoms): 112 to 1,461 s each on 16 vCPUs (AMD EPYC, Intel Xeon).", "PBEsol relaxation of whole layers from a shifted start, with no symmetry, in the DFT code, 3 runs (17 to 19 atoms): 76 to 168 s each on 16 vCPUs (AMD EPYC, Intel Xeon).", "rev-vdW-DF2 relaxation of a clean slab (16 atoms): 38 s on 16 vCPUs (Intel Xeon).", "rev-vdW-DF2 relaxation of whole layers, with the search for lower states, in the DFT code, 3 runs (17 to 19 atoms): 264 to 289 s each on 16 vCPUs (AMD EPYC).", "rev-vdW-DF2 relaxation of whole layers from a shifted start, with no symmetry, in the DFT code, 3 runs (17 to 19 atoms): 75 to 151 s each on 16 vCPUs (AMD EPYC, Intel Xeon).", "RPBE relaxation of a clean slab (16 atoms): 18 s on 16 vCPUs (AMD EPYC).", "RPBE relaxation of whole layers, with the search for lower states, in the DFT code, 3 runs (17 to 19 atoms): 166 to 513 s each on 16 vCPUs (AMD EPYC, Intel Xeon).", "RPBE relaxation of whole layers from a shifted start, with no symmetry, in the DFT code, 3 runs (17 to 19 atoms): 132 to 243 s each on 16 vCPUs (AMD EPYC, Intel Xeon).", "r²SCAN+rVV10 single point of a clean slab, with the search for lower states, in the DFT code (16 atoms): 154 s on 16 vCPUs (AMD EPYC).", "r²SCAN+rVV10 states of a free atom in the DFT code (1 atoms): 122 s on 8 vCPUs (AMD EPYC).", "r²SCAN+rVV10 relaxation of a bulk metal in the DFT code (1 atoms): 9 s on 8 vCPUs (AMD EPYC).", "PBEsol single point of a clean slab, with the search for lower states, in the DFT code (16 atoms): 288 s on 16 vCPUs (Intel Xeon).", "PBEsol states of a free atom in the DFT code (1 atoms): 67 s on 8 vCPUs (AMD EPYC).", "PBEsol relaxation of a bulk metal in the DFT code (1 atoms): 6 s on 8 vCPUs (AMD EPYC).", "rev-vdW-DF2 single point of a clean slab, with the search for lower states, in the DFT code (16 atoms): 115 s on 16 vCPUs (AMD EPYC).", "rev-vdW-DF2 states of a free atom in the DFT code (1 atoms): 44 s on 8 vCPUs (AMD EPYC).", "rev-vdW-DF2 relaxation of a bulk metal in the DFT code (1 atoms): 8 s on 8 vCPUs (AMD EPYC).", "RPBE single point of a clean slab, with the search for lower states, in the DFT code (16 atoms): 131 s on 16 vCPUs (AMD EPYC).", "RPBE states of a free atom in the DFT code (1 atoms): 34 s on 8 vCPUs (AMD EPYC).", "RPBE relaxation of a bulk metal in the DFT code (1 atoms): 7 s on 8 vCPUs (AMD EPYC)."]}